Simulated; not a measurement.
{"reaction": "MoBr4 + H2O → MoH(OH)Br4", "what": "Oxidative addition in the gas: the metal inserts into the O–H bond of H2O.", "about": "One reaction of two uncharged molecules in the gas. The first is a precursor for atomic layer or chemical vapour deposition, a fragment of one or the product of its earlier exchanges, and the other a co-reactant, etchant, by-product or radical that it may meet. Such reactions run where doses overlap, and are only analogues of those on a surface. The reaction was listed by rule, so the same pair may react faster in another way, and its molecules may never have been made. Each is taken as a monomer, though some, such as BH3 and many of Al's, dimerise. Formulas show which atoms are joined, and no multiple bonds.", "method": {"program": "PySCF 2.15.1, in Gaussian basis sets with density fitting. Elements beyond Kr have scalar-relativistic core potentials, and lighter ones no relativity.", "search": "The learned potential OrbMol-v2 searched each molecule's shapes, conformers and spins. It sought the path from random guesses with the bonds half made, and by drawing the free molecules together, and followed each saddle down on both sides. Isomers of one complex are taken to interconvert freely.", "structures": "The lowest few forms of each molecule and the lowest path's saddles were relaxed in ωB97X-D3(BJ), in def2-TZVP with def2-SVP on C and H. So were that path's intermediates, and the reactants' complex and the deepest one where the potential binds them by over 34 kJ/mol, in one whole spin. That functional also gave the harmonic vibrations (by finite differences), the dipoles, the Mayer bond orders and the Hirshfeld charges, whose free atoms are spherical, spin-restricted Hartree–Fock ones.", "energies": "Single points on those structures in def2-TZVPD, with no counterpoise correction. ωB97M-V is the main method, and each molecule has the spin that is lowest in it. Open shells are unrestricted, and so is a singlet saddle, pair's complex or molecule with a partly filled d shell, where ωB97X-D3(BJ) finds that lower. Those states were tested for stability only in that functional, from which the others start. The d⁰ molecules of Cr, Ru and Os were tested too, unless a doubt says otherwise, but are taken as open shells only where all four functionals prefer that by 8 kJ/mol or more, since exact exchange favours it. Other singlet molecules are restricted and untested. r²SCAN has no exact exchange, and usually puts barriers too low. Spin–orbit coupling is left out, but for the levels of free O, OH and halogen atoms, which are from separate first-order PBE0 runs in our DFT code.", "CCSD(T)": "On restricted Hartree–Fock orbitals with a frozen core, in def2-TZVPP, plus MP2's change on going to def2-QZVPP. It isn't extrapolated to a complete basis. Transition metals' outer s and p shells, and the d shells of Ga to Br and In to I, are correlated in these valence bases with no counterpoise correction, which overbinds their saddles and complexes (by up to 26 kJ/mol, or 39%, in a few tests in MP2).", "thermal_terms": "Ideal gases at 1 bar, of rigid rotors with unscaled harmonic vibrations, each in one conformer. The entropy of modes under about 100 cm⁻¹ is damped by Grimme's formula. All the methods share these terms.", "rates": "Transition-state theory from the free reactants over each saddle, with Eckart's tunnelling. That is in series with their meeting, as hard spheres 5 Å across, and with the products' parting, by detailed balance with such a meeting (or for a single product, with its falling apart at kT/h). They're forward rates, in the limit of high pressure, with any complex in a steady state. An error of 10 kJ/mol changes one eightfold at 300 °C. The shared entropies' error can be tenfold too, and isn't in the spread."}, "known_errors": ["Against measurements on small molecules, ωB97M-V missed three of our five marks. Its reaction enthalpies are off by 7 kJ/mol on average (8%) in 27 cases with no transition metal, which passed, and by 20 (24%) in 14 with one, which missed. Its 16 rates of abstraction are off threefold on average, which passed. Its 12 other rates are off twentyfold, and their changes between like cases by 106%, which missed. The worst are its only two of transition metals: Ti(NMe2)4 with NH3 is ten million times too slow, for no known reason, and Fe(CO)4 with H2, which changes spin, 20,000 times too fast. Its 20 activation energies are off by 7 kJ/mol (42%), which missed. In that order CCSD(T), which lacks that Ti case, is off by 6%, 16%, elevenfold, eightfold and 21%. Four more cases have no calculated rate. Nearly all the rates are of silanes and germanes, and none is of Mo, W, Ru, Rh or Ir, nor of an exchange between centres, a silylation, an addition to an oxo or a transfer of O.", "DFT refines only the potential's lowest saddle for a stage, unless that fails. "], "molecules": {"MoBr4": {"spin": "triplet", "other_spins_over_it_kJ_mol": {"singlet, as one determinant that mixes spins (⟨S²⟩ is 1.00 in ωB97M-V), so the pure spin's gap can be twice this": {"ωB97M-V": 33.7, "PW6B95-D3(BJ)": 31.6, "PBE0-D3(BJ)": 34.6, "r²SCAN-D4": 41.5}}, "charges_e": ["Mo +0.49"], "dipole_D": 0.0, "symmetry_number": 12}, "H2O": {"spin": "singlet", "reacting_bonds": ["O–H 0.96 Å, order 1.00"], "dipole_D": 2.05, "symmetry_number": 2}, "MoH(OH)Br4": {"spin": "singlet", "reacting_bonds": ["Mo–O 1.83 Å, order 1.23", "Mo–H 1.62 Å, order 0.80"], "charges_e": ["Mo +0.62"], "dipole_D": 0.1, "symmetry_number": 1}}, "the_parted_bond_in_the_product": "O–H 3.17 Å, order 0.00", "reaction_enthalpy_at_298_K_kJ_mol": {"ωB97M-V": 132.4, "PW6B95-D3(BJ)": 109.9, "PBE0-D3(BJ)": 107.0, "r²SCAN-D4": 71.3, "CCSD(T)": 101.0, "range": "61.1 kJ/mol, 59% of their mean size", "signs": "agree"}, "of_which_zero_point_kJ_mol": 5.2, "reaction_entropy_at_298_K_J_mol_K": -153.7, "ωB97M-V_reaction_free_energy_at_1_bar_kJ_mol": {"100 °C": 189.4, "200 °C": 204.2, "300 °C": 218.7, "400 °C": 233.0}, "doubts": ["A single product has to lose its energy in collisions, so at a reactor's low pressure the rate can be far lower, or the product may fall apart in another way.", "Some of these results are doubtful; see the notes after them."], "notes_on_the_results": {"doubts": ["In ωB97X-D3(BJ) MoH(OH)Br4 has a singlet form at least 44 kJ/mol lower, in which a new Br–H bond has formed and a ligand has left the Mo, so it may not last.", "DFT didn't confirm the potential's lowest saddle for a stage of the singlet path, so the one given is from its next, which was up to 39 kJ/mol higher.", "The rate is the singlet path's, which the reactants in their lowest spins can reach only by a change of spin. That crossing wasn't calculated, and can make it far slower.", "The product's values are for its lowest isomer, whose new ligands are 133° apart. The path may end in a higher isomer that has them side by side, and no way between the two was sought."]}, "run_times": ["search over shapes, conformers and spins, with the learned potential OrbMol-v2, 3 runs (3 to 8 atoms): 13 to 50 s each on 4 vCPUs (AMD EPYC, Intel Xeon).", "ωB97X-D3(BJ) relaxations and vibrations, and single points in four functionals, in PySCF (5 atoms): 6,673 s on 16 vCPUs (Intel Xeon).", "ωB97X-D3(BJ) relaxations and vibrations, and single points in four functionals, in PySCF (3 atoms): 18 s on 4 vCPUs (AMD EPYC).", "ωB97X-D3(BJ) relaxations and vibrations, and single points in four functionals, in PySCF (8 atoms): 4,399 s on 8 vCPUs (Intel Xeon).", "search for a reaction's path, with the learned potential OrbMol-v2, 4 runs (8 atoms): 139 to 271 s each on 16 vCPUs (AMD EPYC, Intel Xeon).", "ωB97X-D3(BJ) saddle search and vibrations, and single points in four functionals, in PySCF, 2 runs (8 atoms): 5,113 to 8,285 s each on 8 vCPUs (AMD EPYC).", "CCSD(T) in a triple-zeta basis, and MP2 in that and a quadruple-zeta one, in PySCF, 4 runs (5 to 8 atoms): 1,943 to 13,758 s each on 32 vCPUs (AMD EPYC, Intel Xeon).", "ωB97X-D3(BJ) relaxation of a complex, its vibrations, and single points in four functionals, in PySCF, 2 runs (8 atoms): 2,014 to 2,185 s each on 8 vCPUs (AMD EPYC).", "CCSD(T) in a triple-zeta basis, and MP2 in that and a quadruple-zeta one, in PySCF (3 atoms): 5 s on 4 vCPUs (AMD EPYC)."]}